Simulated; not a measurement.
{"material": "P2₁/c La₂Si₂O₇(011) on Fm-3m MgSe(100)", "family": "junctions of semiconductors and insulators", "design": {"substrate": "MgSe", "film": "La2Si2O7", "fit": 1}, "method": "One abrupt interface between two stoichiometric slabs in vacuum, at 0 K, with the film strained to the substrate. Indices are on the axes of each space group's standard setting. Each crystal was relaxed beforehand in r²SCAN+rVV10 in VASP. The learned potential PET-MAD ranked its faces and endings, and with D3 chose the arrangement, and but for magnetic metals and some other magnets set the film's thinning and inner displacements and each slab's far face, which DFT holds as they are. r²SCAN+rVV10 in our DFT code (PAW, 480 eV, dipole correction) relaxed up to 6 Å on each side of the interface, and the same atoms of each slab alone, for up to three pairs of endings. The values are those of the pair with the highest work of separation less the cost of its two cuts, which is the potential's less what the bare slabs gain in DFT. Band edges are those of the unstrained bulk crystals in HSE06, plus any spin–orbit shift from r²SCAN in VASP, lined up by the atoms' potentials in each slab's middle, and followed to the interface along any field there.", "check_against_measurements": {"summary": "The valence offsets were compared with published measurements on 103 pairs, whatever face was measured, and the conduction offsets on 40, many of them derived from measured gaps. They were 0.91 and 0.93 eV off (root mean square). Half of the valence offsets were within 0.38 eV, but 19 missed by over 1 eV, and the worst by 3.9 eV. Sorted afterwards, those with a face that is said to be made neutral by a partly filled plane, or with a warning of a field, did no better than predicting no change, and those with a gap of over 6 eV were about 1.2 eV off. The work and the dipole are unchecked. About a fifth of the library was added after this comparison: most of its magnets, ordered alloys and semimetals, every crystal of over 24 atoms, and those with Pr, Nd or a noble gas.", "properties": {"valence offset": {"bar": "missed, with a mean error in a change of 0.92 eV, against a bar of 0.35 and 1.76 for predicting no change", "least_change_taken_as_resolved": "0.95 eV"}, "conduction offset": {"bar": "missed, with a mean error in a change of 0.70 eV, against a bar of 0.35 and 1.42 for predicting no change", "least_change_taken_as_resolved": "0.95 eV"}}}, "known_limit": "An outer plane is only partly filled on La₂Si₂O₇(011) (which keeps La of a plane of La₂O). Such a face's bare levels may be far from a real surface's, and so may the line-up where the crystals hardly bond. The comparison with measurements didn't count these among its partly filled polar planes. Our DFT code often warns that a k-mesh, which is shifted off Γ, lacks the crystal's symmetry. For 107 bulk crystals with that warning, the HSE06 gaps were within 0.1 eV of VASP's. Its effect on the slabs is untested.", "warnings": ["Only those faces of La₂Si₂O₇ that have small cells were tried, so it may have one of lower energy.", "Nothing tests whether the two crystals would react, or whether this interface could be grown. Other faces, endings or oxygen contents can give very different values."], "caution": "Some of these results are doubtful; see the notes after them.", "substrate": {"formula": "MgSe", "space_group": "Fm-3m", "lattice_lengths_A": [5.451, 5.451, 5.451], "face": "(100)", "cells_in_the_ending": 1, "outer_planes_before_relaxing": "MgSe, MgSe at 2.7 Å", "hse06_gap_eV": 2.54, "r2scan_rvv10_gap_without_spin_orbit_coupling_eV": 2.47, "spin_orbit_coupling_included": true, "bare_ionisation_energy_eV": 5.5, "bare_electron_affinity_eV": 2.97}, "film": {"formula": "La2Si2O7", "space_group": "P2_1/c", "lattice_lengths_A": [5.424, 8.746, 14.177], "face": "(011)", "cells_in_the_ending": 1, "outer_planes_before_relaxing": "La, La at 0.4 Å, O₂ at 0.9 Å, O₃ at 1.4 Å", "note": "The lattice lengths are the unstrained crystal's, and the bare levels the strained film's.", "hse06_gap_eV": 6.95, "r2scan_rvv10_gap_without_spin_orbit_coupling_eV": 5.57, "spin_orbit_coupling_included": true, "bare_ionisation_energy_eV": 5.56, "bare_electron_affinity_eV": -1.39}, "fit": "1 cell of La₂Si₂O₇(011) on 6 of MgSe(100), with [100] along [001], in 89.1 Å² and 216 atoms; the film is strained by +3.6% and +0.5% in the plane and −1.8% along its normal", "values": {"valence_offset_eV": -3.26, "conduction_offset_eV": 1.16, "work_of_separation_J_per_m2": 0.82, "shortest_distance_across_A": 2.05, "interface_dipole_eV": -3.2, "alignment": "straddling (type I), with the lower conduction edge in MgSe and the higher valence edge in MgSe"}, "standard_errors": {}, "definitions": {"valence_offset_eV": "The film's valence edge less the substrate's.", "conduction_offset_eV": "The film's conduction edge less the substrate's.", "work_of_separation_J_per_m2": "The energy to part the interface into two relaxed slabs, with the film still strained.", "shortest_distance_across_A": "The shortest distance between an atom of the substrate and one of the film.", "interface_dipole_eV": "How far joining raises the film's levels against the substrate's, from where a common vacuum level puts them."}, "search": ["the learned potential PET-MAD, with D3's dispersion, relaxed 32 placings, and has a work of separation of 0.88 J/m² for this one", "MgSe ends, before relaxing and in one cell of its face, in MgSe, MgSe at 2.7 Å", "La₂Si₂O₇ ends, before relaxing and in one cell of its face, in La, La at 0.4 Å, O₂ at 0.9 Å, O₃ at 1.4 Å"], "other_endings": [], "bonding": "shortest distance across 2.05 Å (O–Mg, the film's atom first); contacts within 1.17 times their covalent radii and 0.7 Å of both atoms' shortest: O–Mg 4.5 per nm² at 2.05–2.11 Å, La–Se 4.5 per nm² at 2.92–3.53 Å", "structure": {"cell_A": [[3.854, 3.854, 0.0], [-11.563, 11.563, 0.0], [0.0, 0.0, 53.76]], "symbols": "Mg Se Mg Se Mg Se Mg Se Mg Se Mg Se Mg Se Mg Se Mg Se Mg Se Mg Se Mg Se Mg Se Mg Se Mg Se Mg Se Mg Se Mg Se Mg Se Mg Se Mg Se Mg Se Mg Se Mg Se Mg Se Mg Se Mg Se Mg Se Mg Se Mg Se Mg Se Mg Se Mg Se Mg Se Mg Se Mg Se Mg Se Mg Se Mg Se Mg Se Mg Se Mg Se La La O O O O O La O Si O O Si O Si Si O O O La O O O O La O O O Si Si O Si O O Si O La O O O O O La La La La O O O O O La O Si O O Si O Si Si O O O La O O O O La O O O Si Si O Si O O Si O La O O O O O La La La La O O O O O La O Si O O Si O Si Si O O O La O O O O La O O O Si Si O Si O O Si O La O O O O O La La", "substrate_atoms": 84, "positions_from_the_learned_potential_A": [[-7.7, 11.56, 7.56], [-5.78, 9.63, 7.35], [-5.78, 9.64, 10.09], [-7.71, 11.56, 10.19], [-7.71, 11.56, 12.88], [-5.78, 9.64, 12.88], [-5.78, 9.64, 15.61], [-7.71, 11.56, 15.61], [-7.71, 11.56, 18.33], [-5.78, 9.64, 18.33], [-5.78, 9.55, 21.01], [-7.72, 11.53, 21.02], [-4.0, 11.29, 24.05], [-5.95, 9.5, 23.81], [-11.56, 11.56, 7.56], [-5.78, 13.48, 7.35], [-9.64, 9.64, 10.09], [-7.71, 15.42, 10.19], [-7.71, 15.42, 12.88], [-5.78, 13.49, 12.88], [-5.78, 13.49, 15.61], [-7.71, 15.42, 15.61], [-7.71, 15.42, 18.33], [-5.78, 13.49, 18.33], [-5.78, 13.44, 21.11], [-7.69, 15.39, 21.11], [-7.74, 11.54, 23.59], [-5.75, 13.37, 23.82], [-3.85, 7.71, 7.56], [-1.92, 5.77, 7.35], [-1.93, 5.78, 10.09], [-3.86, 7.71, 10.19], [-3.85, 7.71, 12.88], [-1.93, 5.78, 12.88], [-1.93, 5.78, 15.61], [-3.85, 7.71, 15.61], [-3.85, 7.71, 18.33], [-1.93, 5.78, 18.33], [-1.97, 5.84, 21.01], [-3.88, 7.69, 21.08], [-3.89, 3.92, 23.49], [-1.97, 5.87, 23.8], [-7.7, 7.71, 7.56], [-1.92, 9.63, 7.35], [-5.78, 5.78, 10.09], [-3.86, 11.56, 10.19], [-3.85, 11.56, 12.88], [-1.93, 9.64, 12.88], [-5.78, 5.78, 15.61], [-3.85, 11.56, 15.61], [-3.85, 11.56, 18.33], [-1.93, 9.64, 18.33], [-1.99, 9.66, 21.15], [-3.9, 11.51, 21.1], [-3.91, 7.67, 24.28], [-1.94, 9.56, 23.87], [0.01, 3.85, 7.56], [-9.63, 13.48, 7.35], [1.93, 1.93, 10.09], [-0.0, 3.85, 10.19], [0.0, 3.85, 12.88], [-9.64, 13.49, 12.88], [-9.64, 13.49, 15.61], [0.0, 3.85, 15.61], [0.0, 3.85, 18.33], [-9.64, 13.49, 18.33], [1.9, 1.95, 21.02], [0.06, 3.96, 21.04], [-7.62, 15.17, 23.98], [-9.65, 13.46, 23.75], [-3.85, 3.85, 7.56], [1.93, 5.77, 7.35], [-1.93, 1.93, 10.09], [-0.0, 7.71, 10.19], [0.0, 7.71, 12.88], [1.93, 5.78, 12.88], [1.93, 5.78, 15.61], [0.0, 7.71, 15.61], [0.0, 7.71, 18.33], [1.93, 5.78, 18.33], [-1.8, 1.97, 21.06], [-3.85, 3.86, 20.97], [0.19, 4.27, 23.73], [-1.72, 2.19, 23.69], [-2.88, 9.87, 46.41], [-7.32, 14.51, 46.07], [-2.81, 7.6, 46.21], [-4.51, 5.54, 45.84], [-9.67, 12.45, 45.96], [2.53, 4.18, 45.69], [-6.35, 8.11, 45.82], [-0.31, 6.96, 45.28], [-7.18, 12.34, 45.06], [-3.53, 6.62, 45.11], [-4.67, 10.01, 44.98], [-8.99, 10.22, 44.97], [-8.69, 11.81, 44.85], [-1.84, 2.75, 44.62], [-5.54, 8.69, 44.54], [1.89, 5.0, 44.45], [-2.29, 5.93, 44.36], [0.27, 4.81, 44.31], [-4.45, 7.53, 44.1], [-5.13, 12.12, 43.68], [-9.13, 12.23, 43.31], [-6.55, 8.99, 43.33], [-0.09, 7.7, 43.23], [2.65, 4.42, 43.11], [-1.44, 4.36, 42.71], [-2.16, 8.87, 42.14], [-6.83, 11.76, 41.98], [-4.29, 10.58, 41.97], [-8.46, 11.65, 41.95], [-0.89, 7.9, 41.84], [-8.82, 10.07, 41.69], [2.33, 4.66, 41.54], [-1.38, 2.41, 41.19], [-1.38, 6.49, 41.2], [-3.11, 9.79, 41.22], [0.8, 4.26, 41.13], [-6.34, 9.4, 41.0], [-3.62, 4.68, 40.85], [-8.88, 12.55, 40.68], [3.45, 3.93, 40.61], [-6.09, 6.99, 40.33], [-3.94, 8.88, 40.1], [-6.69, 13.52, 39.91], [0.83, 2.13, 39.79], [0.55, 6.36, 39.45], [-3.5, 6.53, 39.33], [-6.25, 11.17, 39.14], [-7.95, 9.2, 38.91], [-2.08, 4.55, 38.62], [-1.31, 7.5, 38.56], [-10.42, 11.52, 38.39], [-3.86, 10.65, 38.24], [0.57, 4.24, 38.11], [-7.08, 10.26, 38.02], [-8.82, 13.57, 38.04], [-1.09, 2.23, 38.05], [-0.96, 3.83, 37.7], [-5.2, 6.13, 37.57], [-9.32, 12.16, 37.38], [-1.71, 8.41, 37.3], [-5.88, 9.56, 37.18], [-3.33, 8.27, 37.18], [-8.05, 11.18, 37.1], [2.85, 4.03, 36.61], [-1.26, 4.12, 36.13], [-10.2, 12.41, 36.04], [-3.57, 11.18, 36.05], [-0.95, 7.9, 35.96], [-5.05, 8.0, 35.48], [-5.71, 12.41, 35.0], [1.13, 3.75, 34.92], [-7.88, 14.03, 34.9], [-0.48, 3.6, 34.8], [-4.44, 11.42, 34.72], [-0.85, 2.04, 34.52], [-1.23, 8.19, 34.39], [-4.95, 5.94, 34.04], [-4.95, 10.02, 34.06], [-6.69, 13.32, 34.07], [-2.77, 7.79, 33.98], [-9.91, 12.93, 33.85], [-7.19, 8.21, 33.7], [-0.89, 4.52, 33.53], [-0.12, 7.46, 33.47], [-9.66, 10.52, 33.18], [-7.51, 12.41, 32.95], [1.3, 5.49, 32.76], [-2.75, 5.67, 32.64], [-3.02, 9.89, 32.31], [-7.07, 10.06, 32.18], [1.74, 3.14, 31.99], [0.04, 1.17, 31.76], [-5.65, 8.08, 31.48], [-4.88, 11.03, 31.41], [-2.43, 3.48, 31.24], [-7.43, 14.18, 31.09], [-3.0, 7.77, 30.97], [0.91, 2.23, 30.9], [-0.83, 5.51, 30.91], [-4.68, 5.79, 30.87], [-4.53, 7.38, 30.52], [-8.74, 9.65, 30.42], [-1.32, 4.11, 30.24], [-5.25, 11.93, 30.15], [-9.45, 13.04, 30.13], [-6.88, 11.88, 30.13], [-0.05, 3.12, 29.94], [-0.7, 7.58, 29.47], [-4.83, 7.7, 28.9], [-2.21, 4.27, 28.92], [-7.19, 14.8, 28.69], [-4.58, 11.37, 28.76], [-8.58, 11.42, 28.54], [2.0, 3.99, 27.75], [-2.39, 7.09, 27.94], [-0.02, 5.75, 27.98], [-3.97, 6.95, 27.67], [-8.17, 14.69, 27.41], [-4.28, 5.38, 27.57], [-5.08, 11.87, 27.23], [-8.59, 9.56, 27.2], [-8.78, 13.23, 27.13], [1.18, 5.25, 27.06], [-6.56, 11.3, 27.09], [-1.96, 4.98, 26.79], [-11.43, 11.47, 26.05], [-4.33, 7.72, 26.28], [-4.05, 11.2, 26.16], [-1.64, 2.56, 26.76], [0.4, 4.48, 25.81], [-6.18, 9.03, 26.66], [0.62, 2.17, 26.37]], "relaxed_positions_A": [[-7.7, 11.56, 7.56], [-5.78, 9.63, 7.35], [-5.78, 9.64, 10.09], [-7.71, 11.56, 10.19], [-7.71, 11.56, 12.88], [-5.78, 9.64, 12.88], [-5.78, 9.64, 15.61], [-7.71, 11.56, 15.61], [-7.71, 11.56, 18.33], [-5.78, 9.64, 18.33], [-5.79, 9.55, 21.01], [-7.72, 11.53, 21.03], [-4.0, 11.29, 24.05], [-5.95, 9.5, 23.81], [-11.56, 11.56, 7.56], [-5.78, 13.48, 7.35], [-9.64, 9.64, 10.09], [-7.71, 15.42, 10.19], [-7.71, 15.42, 12.88], [-5.78, 13.49, 12.88], [-5.78, 13.49, 15.61], [-7.71, 15.42, 15.61], [-7.71, 15.42, 18.33], [-5.78, 13.49, 18.33], [-5.77, 13.44, 21.12], [-7.69, 15.39, 21.11], [-7.74, 11.54, 23.61], [-5.75, 13.37, 23.84], [-3.85, 7.71, 7.56], [-1.92, 5.77, 7.35], [-1.93, 5.78, 10.09], [-3.86, 7.71, 10.19], [-3.85, 7.71, 12.88], [-1.93, 5.78, 12.88], [-1.93, 5.78, 15.61], [-3.85, 7.71, 15.61], [-3.85, 7.71, 18.33], [-1.93, 5.78, 18.33], [-1.97, 5.84, 21.01], [-3.88, 7.7, 21.09], [-3.87, 3.92, 23.49], [-1.97, 5.88, 23.81], [-7.7, 7.71, 7.56], [-1.92, 9.63, 7.35], [-5.78, 5.78, 10.09], [-3.86, 11.56, 10.19], [-3.85, 11.56, 12.88], [-1.93, 9.64, 12.88], [-5.78, 5.78, 15.61], [-3.85, 11.56, 15.61], [-3.85, 11.56, 18.33], [-1.93, 9.64, 18.33], [-1.98, 9.65, 21.16], [-3.9, 11.51, 21.11], [-3.9, 7.68, 24.28], [-1.93, 9.55, 23.89], [0.01, 3.85, 7.56], [-9.63, 13.48, 7.35], [1.93, 1.93, 10.09], [-0.0, 3.85, 10.19], [0.0, 3.85, 12.88], [-9.64, 13.49, 12.88], [-9.64, 13.49, 15.61], [0.0, 3.85, 15.61], [0.0, 3.85, 18.33], [-9.64, 13.49, 18.33], [1.9, 1.94, 21.02], [0.06, 3.97, 21.05], [-7.63, 15.17, 23.99], [-9.64, 13.46, 23.74], [-3.85, 3.85, 7.56], [1.93, 5.77, 7.35], [-1.93, 1.93, 10.09], [-0.0, 7.71, 10.19], [0.0, 7.71, 12.88], [1.93, 5.78, 12.88], [1.93, 5.78, 15.61], [0.0, 7.71, 15.61], [0.0, 7.71, 18.33], [1.93, 5.78, 18.33], [-1.8, 1.98, 21.06], [-3.84, 3.87, 20.97], [0.19, 4.28, 23.73], [-1.72, 2.19, 23.7], [-2.88, 9.87, 46.42], [-7.32, 14.51, 46.08], [-2.81, 7.6, 46.22], [-4.52, 5.54, 45.85], [-9.68, 12.45, 45.97], [2.53, 4.18, 45.7], [-6.36, 8.11, 45.83], [-0.31, 6.96, 45.29], [-7.18, 12.34, 45.07], [-3.53, 6.62, 45.12], [-4.67, 10.01, 44.99], [-8.99, 10.22, 44.98], [-8.69, 11.81, 44.86], [-1.84, 2.75, 44.63], [-5.54, 8.69, 44.55], [1.89, 5.0, 44.46], [-2.29, 5.93, 44.36], [0.27, 4.81, 44.32], [-4.45, 7.53, 44.11], [-5.13, 12.11, 43.69], [-9.14, 12.23, 43.32], [-6.55, 8.99, 43.34], [-0.09, 7.7, 43.24], [2.64, 4.42, 43.12], [-1.44, 4.36, 42.72], [-2.17, 8.87, 42.15], [-6.83, 11.76, 41.99], [-4.3, 10.58, 41.98], [-8.46, 11.65, 41.96], [-0.89, 7.9, 41.85], [-8.82, 10.07, 41.7], [2.33, 4.66, 41.55], [-1.38, 2.41, 41.2], [-1.38, 6.49, 41.21], [-3.12, 9.79, 41.22], [0.8, 4.26, 41.14], [-6.34, 9.4, 41.01], [-3.62, 4.68, 40.86], [-8.88, 12.55, 40.69], [3.45, 3.93, 40.62], [-6.09, 6.99, 40.34], [-3.94, 8.88, 40.11], [-6.69, 13.52, 39.92], [0.82, 2.13, 39.8], [0.54, 6.36, 39.46], [-3.5, 6.53, 39.34], [-6.25, 11.17, 39.15], [-7.95, 9.2, 38.92], [-2.08, 4.55, 38.63], [-1.31, 7.5, 38.57], [-10.43, 11.52, 38.4], [-3.86, 10.65, 38.25], [0.57, 4.24, 38.12], [-7.08, 10.26, 38.03], [-8.82, 13.57, 38.05], [-1.1, 2.23, 38.06], [-0.97, 3.83, 37.71], [-5.2, 6.13, 37.58], [-9.32, 12.16, 37.39], [-1.72, 8.41, 37.31], [-5.89, 9.56, 37.19], [-3.34, 8.27, 37.19], [-8.05, 11.18, 37.11], [2.84, 4.03, 36.62], [-1.26, 4.12, 36.14], [-10.2, 12.41, 36.05], [-3.57, 11.18, 36.06], [-0.95, 7.9, 35.97], [-5.05, 8.0, 35.49], [-5.71, 12.41, 35.01], [1.13, 3.75, 34.93], [-7.88, 14.03, 34.91], [-0.49, 3.6, 34.81], [-4.44, 11.42, 34.73], [-0.85, 2.04, 34.53], [-1.24, 8.19, 34.4], [-4.96, 5.94, 34.05], [-4.95, 10.02, 34.07], [-6.69, 13.32, 34.08], [-2.77, 7.79, 33.99], [-9.91, 12.93, 33.86], [-7.2, 8.21, 33.71], [-0.89, 4.52, 33.54], [-0.13, 7.46, 33.48], [-9.66, 10.52, 33.19], [-7.51, 12.41, 32.96], [1.3, 5.49, 32.77], [-2.75, 5.67, 32.65], [-3.03, 9.89, 32.32], [-7.07, 10.06, 32.19], [1.74, 3.14, 32.0], [0.04, 1.17, 31.77], [-5.65, 8.08, 31.49], [-4.88, 11.03, 31.42], [-2.43, 3.48, 31.25], [-7.43, 14.18, 31.1], [-3.01, 7.77, 30.98], [0.91, 2.23, 30.91], [-0.83, 5.51, 30.93], [-4.68, 5.79, 30.89], [-4.53, 7.38, 30.53], [-8.73, 9.65, 30.42], [-1.32, 4.11, 30.24], [-5.26, 11.93, 30.15], [-9.44, 13.04, 30.15], [-6.88, 11.88, 30.14], [-0.04, 3.12, 29.95], [-0.7, 7.58, 29.47], [-4.83, 7.69, 28.91], [-2.21, 4.28, 28.93], [-7.19, 14.79, 28.7], [-4.59, 11.35, 28.77], [-8.58, 11.41, 28.54], [2.0, 3.99, 27.76], [-2.39, 7.1, 27.94], [-0.02, 5.76, 27.99], [-3.97, 6.96, 27.67], [-8.17, 14.69, 27.42], [-4.27, 5.39, 27.57], [-5.08, 11.85, 27.24], [-8.6, 9.55, 27.21], [-8.79, 13.23, 27.13], [1.17, 5.24, 27.07], [-6.56, 11.29, 27.09], [-1.96, 4.98, 26.8], [-11.43, 11.48, 26.06], [-4.34, 7.74, 26.29], [-4.06, 11.19, 26.15], [-1.64, 2.56, 26.77], [0.39, 4.49, 25.81], [-6.19, 9.02, 26.68], [0.61, 2.17, 26.36]], "largest_force_eV_per_A": 0.024}, "notes_on_the_results": {"warnings": ["The joined cell has rearranged, moving an atom of La in La₂Si₂O₇ by 1.4 Å, and another search could end elsewhere."]}, "run_times": ["structure search with the learned potential PET-MAD and D3 (216 atoms): 664 s on 16 vCPUs (AMD EPYC).", "r²SCAN+rVV10 potentials and edges of a bulk crystal in our DFT code, 2 runs (2 to 44 atoms): 5 to 11 s each on 16 vCPUs (AMD EPYC).", "HSE06 band edges of a bulk crystal in our DFT code (2 atoms): 6 s on 16 vCPUs (AMD EPYC).", "HSE06 band edges of a bulk crystal in our DFT code (44 atoms): 19 s on 60 vCPUs (AMD EPYC).", "r²SCAN+rVV10 relaxation of a slab in our DFT code, 3 runs (84 to 216 atoms): 144 to 957 s each on 16 vCPUs (AMD EPYC, Intel Xeon).", "r²SCAN+rVV10 single point of a slab in our DFT code, 3 runs (84 to 216 atoms): 54 to 332 s each on 16 vCPUs (AMD EPYC)."]}